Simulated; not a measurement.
{"series": "The (110) films of Mo (bcc)", "what_changes": "the thickness", "about": "These values are gathered from the members' own records, and the series may have further members that aren't given here. A pair of members is compared in the methods that have both. The methods disagree on it if two put it in opposite orders, each by more than any stated margin, and it's otherwise too close to tell if one is within that margin. Signs are counted likewise. A percentage is null where the mean size is within the margin. Agreement between methods doesn't show that they're right.", "quantities": [{"quantity": "the ballistic conductance per area along [1-1-1], in 1/(fΩ m²)", "methods_and_checks": ["Plane-wave DFT in VASP, for perfect, free-standing cuts through the crystal, relaxed in r²SCAN in their shortest repeat, and scaled to each other method's lattice. PBEsol+SOC has spin–orbit coupling. Sizes are nominal. The ballistic conductance counts the open channels at 300 K, and isn't a resistivity. It hasn't been checked against measurements."], "members": [{"member": "0.22 nm, of Mo", "note": "The density hadn't fully settled in the relaxation's last step, so the structure and the moments that are listed with it are less sure. It has moments in r²SCAN, unlike the bulk in these runs. r²SCAN tends to overestimate a metal's moments, so they may be too large or spurious. The methods differ by over half on the largest moment, which is part of their spread.", "r²SCAN": 3.1, "PBEsol": 3.78, "RPBE": 3.68, "PBEsol+SOC": 3.59}, {"member": "0.45 nm, of Mo2", "r²SCAN": 1.75, "PBEsol": 1.85, "RPBE": 1.76, "PBEsol+SOC": 1.83}, {"member": "0.67 nm, of Mo3", "r²SCAN": 1.56, "PBEsol": 1.65, "RPBE": 1.57, "PBEsol+SOC": 1.61}, {"member": "0.89 nm, of Mo4", "r²SCAN": 1.6, "PBEsol": 1.68, "RPBE": 1.61, "PBEsol+SOC": 1.65}, {"member": "1.12 nm, of Mo5", "r²SCAN": 1.32, "PBEsol": 1.42, "RPBE": 1.34, "PBEsol+SOC": 1.4}, {"member": "1.34 nm, of Mo6", "r²SCAN": 1.32, "PBEsol": 1.42, "RPBE": 1.34, "PBEsol+SOC": 1.4}, {"member": "1.78 nm, of Mo8", "r²SCAN": 1.3, "PBEsol": 1.39, "RPBE": 1.32, "PBEsol+SOC": 1.38}, {"member": "2.23 nm, of Mo10", "r²SCAN": 1.24, "PBEsol": 1.34, "RPBE": 1.26, "PBEsol+SOC": 1.32}, {"member": "2.90 nm, of Mo13", "r²SCAN": 1.24, "PBEsol": 1.33, "RPBE": 1.26, "PBEsol+SOC": 1.31}, {"member": "4.01 nm, of Mo18", "r²SCAN": 1.22, "PBEsol": 1.29, "RPBE": 1.23, "PBEsol+SOC": 1.28}, {"member": "4.91 nm, of Mo22", "r²SCAN": 1.21, "PBEsol": 1.29, "RPBE": 1.23, "PBEsol+SOC": 1.28}], "agreement": {"margin": 0.04, "all methods": {"on_each_member's_sign": {"agree": 11, "disagree": 0}, "on_each_pair's_order": {"agree": 45, "disagree": 0, "too_close_to_tell": 10}}, "PBEsol against r²SCAN": {"on_each_member's_sign": {"agree": 11, "disagree": 0}, "on_each_pair's_order": {"agree": 45, "disagree": 0, "too_close_to_tell": 10}, "mean_difference": 0.144, "mean_absolute_difference_as_percent_of_the_mean_size": 9.4, "mean_absolute_difference_in_changes_between_members_as_percent_of_their_mean_size": 24.2}, "RPBE against r²SCAN": {"on_each_member's_sign": {"agree": 11, "disagree": 0}, "on_each_pair's_order": {"agree": 45, "disagree": 0, "too_close_to_tell": 10}, "mean_difference": 0.0673, "mean_absolute_difference_as_percent_of_the_mean_size": 4.4, "mean_absolute_difference_in_changes_between_members_as_percent_of_their_mean_size": 22.1}, "PBEsol+SOC against r²SCAN": {"on_each_member's_sign": {"agree": 11, "disagree": 0}, "on_each_pair's_order": {"agree": 45, "disagree": 0, "too_close_to_tell": 10}, "mean_difference": 0.108, "mean_absolute_difference_as_percent_of_the_mean_size": 7.1, "mean_absolute_difference_in_changes_between_members_as_percent_of_their_mean_size": 18.1}}}, {"quantity": "the ballistic conductance per area along [001], in 1/(fΩ m²)", "methods_and_checks": ["Plane-wave DFT in VASP, for perfect, free-standing cuts through the crystal, relaxed in r²SCAN in their shortest repeat, and scaled to each other method's lattice. PBEsol+SOC has spin–orbit coupling. Sizes are nominal. The ballistic conductance counts the open channels at 300 K, and isn't a resistivity. It hasn't been checked against measurements."], "members": [{"member": "0.22 nm, of Mo", "note": "The density hadn't fully settled in the relaxation's last step, so the structure and the moments that are listed with it are less sure. It has moments in r²SCAN, unlike the bulk in these runs. r²SCAN tends to overestimate a metal's moments, so they may be too large or spurious. The methods differ by over half on the largest moment, which is part of their spread.", "r²SCAN": 2.89, "PBEsol": 3.89, "RPBE": 3.77, "PBEsol+SOC": 3.82}, {"member": "0.45 nm, of Mo2", "r²SCAN": 1.89, "PBEsol": 1.99, "RPBE": 1.88, "PBEsol+SOC": 1.96}, {"member": "0.67 nm, of Mo3", "r²SCAN": 1.48, "PBEsol": 1.55, "RPBE": 1.48, "PBEsol+SOC": 1.49}, {"member": "0.89 nm, of Mo4", "r²SCAN": 1.7, "PBEsol": 1.76, "RPBE": 1.7, "PBEsol+SOC": 1.7}, {"member": "1.12 nm, of Mo5", "r²SCAN": 1.36, "PBEsol": 1.43, "RPBE": 1.36, "PBEsol+SOC": 1.4}, {"member": "1.34 nm, of Mo6", "r²SCAN": 1.36, "PBEsol": 1.44, "RPBE": 1.37, "PBEsol+SOC": 1.4}, {"member": "1.78 nm, of Mo8", "r²SCAN": 1.34, "PBEsol": 1.41, "RPBE": 1.35, "PBEsol+SOC": 1.38}, {"member": "2.23 nm, of Mo10", "r²SCAN": 1.26, "PBEsol": 1.34, "RPBE": 1.28, "PBEsol+SOC": 1.31}, {"member": "2.90 nm, of Mo13", "r²SCAN": 1.27, "PBEsol": 1.34, "RPBE": 1.27, "PBEsol+SOC": 1.31}, {"member": "4.01 nm, of Mo18", "r²SCAN": 1.23, "PBEsol": 1.28, "RPBE": 1.24, "PBEsol+SOC": 1.27}, {"member": "4.91 nm, of Mo22", "r²SCAN": 1.23, "PBEsol": 1.29, "RPBE": 1.23, "PBEsol+SOC": 1.27}], "agreement": {"margin": 0.04, "all methods": {"on_each_member's_sign": {"agree": 11, "disagree": 0}, "on_each_pair's_order": {"agree": 46, "disagree": 0, "too_close_to_tell": 9}}, "PBEsol against r²SCAN": {"on_each_member's_sign": {"agree": 11, "disagree": 0}, "on_each_pair's_order": {"agree": 46, "disagree": 0, "too_close_to_tell": 9}, "mean_difference": 0.155, "mean_absolute_difference_as_percent_of_the_mean_size": 10.1, "mean_absolute_difference_in_changes_between_members_as_percent_of_their_mean_size": 39.3}, "RPBE against r²SCAN": {"on_each_member's_sign": {"agree": 11, "disagree": 0}, "on_each_pair's_order": {"agree": 46, "disagree": 0, "too_close_to_tell": 9}, "mean_difference": 0.0836, "mean_absolute_difference_as_percent_of_the_mean_size": 5.5, "mean_absolute_difference_in_changes_between_members_as_percent_of_their_mean_size": 36.1}, "PBEsol+SOC against r²SCAN": {"on_each_member's_sign": {"agree": 11, "disagree": 0}, "on_each_pair's_order": {"agree": 46, "disagree": 0, "too_close_to_tell": 9}, "mean_difference": 0.118, "mean_absolute_difference_as_percent_of_the_mean_size": 7.6, "mean_absolute_difference_in_changes_between_members_as_percent_of_their_mean_size": 38.7}}}, {"quantity": "the excess energy over the bulk and any surplus element, for the nominal surface, as a mean of both faces, in J/m²", "methods_and_checks": ["Plane-wave DFT in VASP, for perfect, free-standing cuts through the crystal, relaxed in r²SCAN in their shortest repeat, and scaled to each other method's lattice. PBEsol+SOC has spin–orbit coupling. Sizes are nominal. The ballistic conductance counts the open channels at 300 K, and isn't a resistivity. It hasn't been checked against measurements."], "members": [{"member": "0.22 nm, of Mo", "note": "The density hadn't fully settled in the relaxation's last step, so the structure and the moments that are listed with it are less sure. It has moments in r²SCAN, unlike the bulk in these runs. r²SCAN tends to overestimate a metal's moments, so they may be too large or spurious. The methods differ by over half on the largest moment, which is part of their spread.", "r²SCAN": 3.53, "PBEsol": 3.64, "RPBE": 3.12}, {"member": "0.45 nm, of Mo2", "r²SCAN": 2.91, "PBEsol": 3.02, "RPBE": 2.51}, {"member": "0.67 nm, of Mo3", "r²SCAN": 3.12, "PBEsol": 3.23, "RPBE": 2.73}, {"member": "0.89 nm, of Mo4", "r²SCAN": 3.05, "PBEsol": 3.15, "RPBE": 2.66}, {"member": "1.12 nm, of Mo5", "r²SCAN": 3.03, "PBEsol": 3.14, "RPBE": 2.65}, {"member": "1.34 nm, of Mo6", "r²SCAN": 3.03, "PBEsol": 3.14, "RPBE": 2.65}, {"member": "1.78 nm, of Mo8", "r²SCAN": 3.04, "PBEsol": 3.15, "RPBE": 2.65}, {"member": "2.23 nm, of Mo10", "r²SCAN": 3.04, "PBEsol": 3.15, "RPBE": 2.66}, {"member": "2.90 nm, of Mo13", "r²SCAN": 3.05, "PBEsol": 3.15, "RPBE": 2.66}, {"member": "4.01 nm, of Mo18", "r²SCAN": 3.04, "PBEsol": 3.15, "RPBE": 2.65}, {"member": "4.91 nm, of Mo22", "r²SCAN": 3.05, "PBEsol": 3.15, "RPBE": 2.66}], "agreement": {"margin": 0.03, "all methods": {"on_each_member's_sign": {"agree": 11, "disagree": 0}, "on_each_pair's_order": {"agree": 27, "disagree": 0, "too_close_to_tell": 28}}, "PBEsol against r²SCAN": {"on_each_member's_sign": {"agree": 11, "disagree": 0}, "on_each_pair's_order": {"agree": 27, "disagree": 0, "too_close_to_tell": 28}, "mean_difference": 0.107, "mean_absolute_difference_as_percent_of_the_mean_size": 3.5, "mean_absolute_difference_in_changes_between_members_as_percent_of_their_mean_size": 3.4}, "RPBE against r²SCAN": {"on_each_member's_sign": {"agree": 11, "disagree": 0}, "on_each_pair's_order": {"agree": 27, "disagree": 0, "too_close_to_tell": 28}, "mean_difference": -0.39, "mean_absolute_difference_as_percent_of_the_mean_size": 12.7, "mean_absolute_difference_in_changes_between_members_as_percent_of_their_mean_size": 7.3}}}]}